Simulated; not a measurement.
{"film": "amorphous InGaZnO₄", "defect": "one H in an oxygen vacancy", "series": "Single H atoms in oxygen vacancies in amorphous InGaZnO₄, from site to site", "method": "Plane-wave PAW DFT in our DFT code, at the one k-point (¼, ¼, ¼) and at the film's own fixed lattice. r²SCAN found the structures, with the middle of a smooth cutoff at 330 eV in the searches and then at 540 eV. HSE06, DD-PBE0 and HISS are single points at those structures, at 510 eV. DD-PBE0 has 1/ε∞ = 0.276 of exact exchange, by the film's calculated ε∞, and HISS is a double range-separated hybrid. An even number of electrons was relaxed without spin, and then tested for a lower magnetic state in r²SCAN, but in the hybrids only at saddles with a narrow gap. \"HSE06, relaxed\" is no single point, but has each structure converged again in HSE06. At each charge DFT relaxed starting structures about the site, and for a full shell that stayed there a learned potential proposed more. The lowest form at the site was taken, which needn't be the lowest in the cell. Where hops were searched, it then settled, step by step, into any lower minimum that it reaches with its electrons kept, either over less than 0.2 eV or, if that minimum is no hop away, by a way no higher than its lowest hop. Values are for the settled form unless they say otherwise. Only forms with the H on metal were searched, and a hydroxyl beside trapped electrons may lie lower. Further electrons count as the defect's if a metal within 4.2 Å of the H has a good share of them, so their trap may be a new bond beside it. Some starts at −1 moved metals or an O by 1 to 3 Å to make room for one, and how fast such a form arises is unknown. The learned potential followed up only the first round of those starts, and only where that gave a new or lower form. A hop moves an O or H by over 1.5 Å to another site, or changes what an H is bonded to. It keeps any trapped electrons at every minimum and saddle on its way, and in r²SCAN has a barrier back of at least 0.15 eV. Its barrier is r²SCAN's highest saddle over the start, with no zero-point energy or correction for images. Where it has several, those within 0.1 eV of that one were tested too, and some lower ones, as where its prefactor is large. Its rate adds the waiting time over any of them that lengthens the wait by a quarter or more in some method. An untested one may still be the slowest. A rate is along that one way, and counts no time in any minimum but the start. A hop's end may fall further. A single hop may be undone, so these aren't the activation energies of diffusion. Climbing-image nudged elastic bands (NEBs) ran towards the likeliest neighbouring minima. A saddle was sought at each hump, and any that converged was relaxed down both sides, until saddles, or NEBs with no hump, joined the two ends, or a few rounds had run. The lowest hops found are given, with each sort of end in turn. Rates are from harmonic transition-state theory with quantum modes and no thermal expansion, times Skodje and Truhlar's tunnelling factor for a parabolic barrier. A prefactor is one saddle's rate divided by exp(−barrier/kT), so it includes the zero-point energy, which the barrier leaves out. Every method's rate has r²SCAN's prefactor, in which any other mode within 15 cm⁻¹ of zero counts as 15. The modes are the whole cell's, at the lower cutoff. Structures and charges are r²SCAN's. In, Ga and Zn count as bonded to O within 2.65, 2.35 and 2.5 Å, and to H within 2.45, 2.2 and 2.25. A bond to O is broken or made if it passes that by 0.15 Å on both sides. Coordinates are in Å from the O, the vacant site, the H or the middle of two H.", "film's_making": "The film is modelled by 8 cubic, periodic and stoichiometric cells of 168 atoms, with no surface and no hydrogen of their own. A learned potential cooled each from a melt, at 10 K/ps from 1,900 to 700 K, at no pressure. r²SCAN relaxed the cells to zero pressure, though a cube keeps a shear stress of about 1 GPa, and aged them: it put a vacancy (neutral, and +2) or a proton at each O, or a hydride beside each metal atom, relaxed, undid that and relaxed again, and kept any form that was over 0.04 eV lower with no O–O or metal–metal bond. A wider search can still find lower ones. A sputtered or ALD film isn't made so, and its structure may differ.", "known_errors": "At 34 sites r²SCAN's search was repeated with twice the effort and another seed. Of their 50 lowest barriers, 37 stayed within 0.05 eV. The rest moved by a median of 24%, and three several-fold, mostly as the defect began in another form. At the full cutoff and with opposite finite differences, 12 hops' r²SCAN prefactors moved by 0.08 of a decade (root mean square; 20%), but the harmonic approximation itself wasn't tested. Converged again in cells eight times as large, in r²SCAN at the lower cutoff, 61 barriers moved by 0.10 eV (root mean square; 12% of their mean), and most where the defect rearranges the film widely. Nine more had saddles whose filled level lay over r²SCAN's conduction edge or within 0.3 eV of it, and at least four of those ionised. Even with their electrons kept at the defect, the nine fell by 25% on average (17% in HSE06 at those structures), and two by over 75%. At the same structures, 31 r²SCAN barriers differed in VASP by 0.05 eV (root mean square; 6%). Against the RPA at the same structures, 36 barriers of defects with H were on average 12% lower in r²SCAN, and 7 to 8% in HSE06 and DD-PBE0, while HISS's scattered by 12%. For 24 of bare vacancies, the root mean square difference was 5% in HSE06 and DD-PBE0, 10% in r²SCAN and 14% in HISS.", "lab_check": "We found no measured barrier or rate that is known to be this defect's, so these values are unchecked. Models of films' anneals and transistors' drift that were built on like calculations have missed their tests against measurements.", "cell": {"atoms": "In24 Ga24 Zn24 O96", "side_Å": 12.75, "film's_density_g/cm³": 5.84}, "site": "cell 6, site 132 (GaZn3), an O that was chosen at random, apart from its cell's others", "charges": [{"charge": "+1", "start": {"vacant_O_site_in_the_perfect_film": {"its_metals_(and_how_many_O_each_has)": "Ga at 1.92 Å (5 O), Zn at 1.94 Å (4 O), Zn at 1.99 Å (4 O), Zn at 2.06 Å (4 O)", "Bader_charge_e": -1.29, "electron's_potential_energy_over_the_mean_at_O_eV": -0.54}, "hydrogen_is": "H on metal", "hydrogen": [{"nearest_O_Å": 2.918, "its_metals": "Zn at 1.65 Å (3 O), Zn at 1.71 Å (3 O)", "Bader_charge_e": -0.4}]}, "search": "36 relaxations at neighbouring places, 27 NEBs and 34 saddles", "ionising": "It can give electrons to the conduction band, as it becomes a hydroxyl. In r²SCAN the lowest such way found has its top 2.28 eV over the start. That is only an upper bound, and has no rate, since the band lies well over its true edge at this k-point.", "hops": [{"hop": "from H on metal to a hydroxyl", "saddles_on_the_way": 1, "H_moves_Å": [3.54], "film's_change": {"furthest_move": "Zn by 1.00 Å", "move_over_0.5_Å": "2 Zn and 1 O", "bonds_broken": "2 In–O and 4 Zn–O", "bonds_made": "1 Zn–O"}, "saddle": {"its_unstable_mode_moves_most": "H", "hydrogen": [{"nearest_O_Å": 1.478, "its_metals": "Zn at 1.65 Å (3 O), Zn at 1.77 Å (3 O)", "Bader_charge_e": -0.04}], "atoms_within_3.5_Å_of_the_moving_H_xyz": "H 0.00 0.00 0.00; O 0.11 -0.13 -1.47; Zn 0.14 1.63 -0.18; Zn -1.39 -0.05 1.09; O -1.33 -1.91 0.17; O 1.64 -1.99 0.45; In 1.85 -1.18 -1.69; In -1.98 -0.95 -1.71; Zn 1.82 -0.95 2.14; O -3.06 0.32 -0.04; O -1.37 2.63 -0.98; Ga 0.11 -3.16 0.67; O 1.42 2.92 -0.87", "imaginary_wavenumber_cm⁻¹": 1252}, "end": {"hydrogen_is": "a hydroxyl", "hydrogen": [{"nearest_O_Å": 0.99, "next_O_Å": 1.69, "between_those_O_Å": 2.68, "nearest_O's_metals": "In at 2.09 Å (5 O), In at 2.24 Å (6 O)", "Bader_charge_e": 0.61}], "trapped_electrons": {"of_the_highest_filled_level": "Zn with 3 O has 17% (and gains 0.48 e), Zn with 3 O has 13% (and gains 0.36 e), Zn with 3 O has 12% (and gains 0.33 e)", "closest_of_those_metals": "Zn–Zn at 2.51 Å, against 2.93 in the perfect film"}}, "end_over_the_start_eV": {"r²SCAN": -0.08, "HSE06": -0.12, "DD-PBE0": -0.08, "HISS": 0.1, "HSE06, relaxed": -0.13}, "barrier_eV": {"r²SCAN": 1.59, "HSE06": 1.66, "DD-PBE0": 1.7, "HISS": 1.89, "HSE06, relaxed": 1.66}, "barrier's_range_across_methods": {"eV": 0.3, "percent_of_their_mean": 18}, "zero-point_change_eV": -0.06, "rates": {"100 °C": {"prefactor_THz": 310.0, "log10_of_the_rate_per_second": {"r²SCAN": -7.0, "HSE06": -7.9, "DD-PBE0": -8.5, "HISS": -11.1, "HSE06, relaxed": -7.9}, "range_in_decades": 4.1, "H's_rate_over_D's": 3.2}, "250 °C": {"prefactor_THz": 120.0, "log10_of_the_rate_per_second": {"r²SCAN": -1.2, "HSE06": -1.9, "DD-PBE0": -2.3, "HISS": -4.2, "HSE06, relaxed": -1.9}, "range_in_decades": 2.9, "H's_rate_over_D's": 2.0}, "400 °C": {"prefactor_THz": 89.0, "log10_of_the_rate_per_second": {"r²SCAN": 2.1, "HSE06": 1.5, "DD-PBE0": 1.2, "HISS": -0.2, "HSE06, relaxed": 1.5}, "range_in_decades": 2.3, "H's_rate_over_D's": 1.7}}}, {"hop": "from H on metal to a hydroxyl", "saddles_on_the_way": 1, "H_moves_Å": [2.59], "film's_change": {"furthest_move": "Zn by 1.05 Å", "move_over_0.5_Å": "2 Zn and 2 O", "bonds_broken": "1 In–O, 1 Ga–O and 2 Zn–O", "bonds_made": "1 In–O, 1 Ga–O and 1 Zn–O"}, "saddle": {"its_unstable_mode_moves_most": "H", "hydrogen": [{"nearest_O_Å": 1.415, "next_O_Å": 2.7, "between_those_O_Å": 2.78, "nearest_O's_metals": "Ga at 1.90 Å (4 O), Ga at 2.08 Å (5 O), In at 2.41 Å (5 O)", "its_metals": "Zn at 1.82 Å (3 O)", "Bader_charge_e": 0.1}], "atoms_within_3.5_Å_of_the_moving_H_xyz": "H 0.00 0.00 0.00; O -0.35 0.66 1.20; Zn -0.71 -1.24 -1.14; Ga -0.52 2.24 0.16; In -0.59 -1.67 1.78; Zn 0.75 0.26 -2.52; O -1.95 1.66 -0.85; O -1.99 -2.01 0.29; O 1.51 -1.92 1.54; O 2.54 0.96 1.06; O 0.84 2.96 -0.77; Zn 2.46 -2.13 -0.11; O -2.37 -0.85 -2.28; Ga -0.84 1.12 3.17", "imaginary_wavenumber_cm⁻¹": 1348}, "end": {"hydrogen_is": "a hydroxyl", "hydrogen": [{"nearest_O_Å": 1.004, "next_O_Å": 1.61, "between_those_O_Å": 2.59, "nearest_O's_metals": "Ga at 1.92 Å (4 O), Ga at 2.04 Å (6 O)", "Bader_charge_e": 0.62}], "trapped_electrons": {"of_the_highest_filled_level": "Zn with 3 O has 15% (and gains 0.42 e), Zn with 3 O has 14% (and gains 0.39 e), Zn with 3 O has 13% (and gains 0.38 e)", "closest_of_those_metals": "Zn–Zn at 2.48 Å, against 2.93 in the perfect film"}}, "end_over_the_start_eV": {"r²SCAN": 0.03, "HSE06": 0.04, "DD-PBE0": 0.08, "HISS": 0.26, "HSE06, relaxed": 0.03}, "barrier_eV": {"r²SCAN": 1.66, "HSE06": 1.75, "DD-PBE0": 1.81, "HISS": 2.05, "HSE06, relaxed": 1.75}, "barrier's_range_across_methods": {"eV": 0.39, "percent_of_their_mean": 22}, "zero-point_change_eV": -0.11, "rates": {"100 °C": {"prefactor_THz": 3500.0, "log10_of_the_rate_per_second": {"r²SCAN": -6.8, "HSE06": -8.1, "DD-PBE0": -8.9, "HISS": -12.1, "HSE06, relaxed": -8.1}, "range_in_decades": 5.3, "H's_rate_over_D's": 5.1}, "250 °C": {"prefactor_THz": 800.0, "log10_of_the_rate_per_second": {"r²SCAN": -1.0, "HSE06": -2.0, "DD-PBE0": -2.5, "HISS": -4.8, "HSE06, relaxed": -1.9}, "range_in_decades": 3.8, "H's_rate_over_D's": 2.4}, "400 °C": {"prefactor_THz": 470.0, "log10_of_the_rate_per_second": {"r²SCAN": 2.3, "HSE06": 1.5, "DD-PBE0": 1.1, "HISS": -0.6, "HSE06, relaxed": 1.6}, "range_in_decades": 2.9, "H's_rate_over_D's": 1.9}}}, {"hop": "from H on metal to a hydroxyl", "saddles_on_the_way": 1, "H_moves_Å": [2.61], "film's_change": {"furthest_move": "Ga by 1.72 Å", "move_over_0.5_Å": "1 Ga and 1 O", "bonds_broken": "2 Ga–O", "bonds_made": "1 Ga–O"}, "saddle": {"its_unstable_mode_moves_most": "H", "hydrogen": [{"nearest_O_Å": 1.498, "its_metals": "Zn at 1.78 Å (3 O), Ga at 1.86 Å (3 O), Zn at 2.02 Å (3 O)", "Bader_charge_e": -0.18}], "atoms_within_3.5_Å_of_the_moving_H_xyz": "H 0.00 0.00 0.00; O -1.08 1.01 0.23; Zn -0.31 -1.75 -0.13; Ga 1.13 0.83 1.22; Zn 1.20 -0.21 -1.60; Ga -1.86 0.55 -1.38; O -0.28 0.96 -2.26; O 0.14 0.09 2.57; O -1.95 -1.29 -1.23; O 1.58 2.34 0.28; O -1.45 -2.42 1.36; Zn -2.30 1.52 1.65; In 0.46 2.86 -1.70; O 1.18 -1.72 -2.75; O 2.49 1.20 -2.09", "imaginary_wavenumber_cm⁻¹": 1214}, "end": {"hydrogen_is": "a hydroxyl", "hydrogen": [{"nearest_O_Å": 0.971, "next_O_Å": 2.0, "between_those_O_Å": 2.78, "nearest_O's_metals": "Ga at 1.88 Å (4 O), Zn at 1.96 Å (5 O)", "Bader_charge_e": 0.58}], "trapped_electrons": {"of_the_highest_filled_level": "Ga with 3 O has 11% (and gains 0.58 e), Zn with 3 O has 11% (and gains 0.39 e), Zn with 3 O has 9% (and gains 0.32 e)", "closest_of_those_metals": "Zn–Zn at 2.50 Å, against 2.93 in the perfect film"}}, "end_over_the_start_eV": {"r²SCAN": 0.06, "HSE06": -0.01, "DD-PBE0": 0.01, "HISS": 0.15, "HSE06, relaxed": -0.01}, "barrier_eV": {"r²SCAN": 1.77, "HSE06": 1.84, "DD-PBE0": 1.89, "HISS": 2.09, "HSE06, relaxed": 1.84}, "barrier's_range_across_methods": {"eV": 0.32, "percent_of_their_mean": 17}, "zero-point_change_eV": -0.06, "rates": {"100 °C": {"prefactor_THz": 320.0, "log10_of_the_rate_per_second": {"r²SCAN": -9.5, "HSE06": -10.4, "DD-PBE0": -11.0, "HISS": -13.8, "HSE06, relaxed": -10.3}, "range_in_decades": 4.3, "H's_rate_over_D's": 3.3}, "250 °C": {"prefactor_THz": 130.0, "log10_of_the_rate_per_second": {"r²SCAN": -3.0, "HSE06": -3.6, "DD-PBE0": -4.1, "HISS": -6.1, "HSE06, relaxed": -3.6}, "range_in_decades": 3.1, "H's_rate_over_D's": 2.0}, "400 °C": {"prefactor_THz": 90.0, "log10_of_the_rate_per_second": {"r²SCAN": 0.7, "HSE06": 0.2, "DD-PBE0": -0.2, "HISS": -1.7, "HSE06, relaxed": 0.2}, "range_in_decades": 2.4, "H's_rate_over_D's": 1.7}}}]}], "note_on_the_runs": "A run of rough relaxations has up to four, with the time of all and the steps of the longest.", "run_times": ["rough r²SCAN relaxations of a search, in our DFT code, 9 runs (168 atoms): 281 to 479 s each on 8 vCPUs (AMD EPYC).", "rough r²SCAN bands, with their saddles and descents, in our DFT code, 27 runs (168 atoms): 180 to 1,904 s each on 8 vCPUs (AMD EPYC, Intel Xeon).", "r²SCAN saddle search and single point, in our DFT code, 4 runs (168 atoms): 241 to 282 s each on 8 vCPUs (AMD EPYC).", "single points in HSE06, DD-PBE0, HISS, with the search for lower states, in our DFT code, 6 runs (168 atoms): 37 to 45 s each on one H200.", "HSE06 saddle search and single point, in our DFT code, 3 runs (168 atoms): 29 to 33 s each on one H200.", "r²SCAN relaxation and single point, in our DFT code, 3 runs (168 atoms): 197 to 263 s each on 8 vCPUs (AMD EPYC).", "HSE06 relaxation and single point, in our DFT code, 3 runs (168 atoms): 20 to 25 s each on one H200.", "the whole cell's rough r²SCAN force constants, by finite differences, in our DFT code, 4 runs (168 atoms): 165 to 416 s each on one H200."]}